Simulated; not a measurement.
{"material": "Pm-3m KMgH₃(100) on I4₁/amd TiO₂(112)", "family": "junctions of semiconductors and insulators", "design": {"substrate": "TiO2 I4_1/amd", "film": "KMgH3", "fit": 1}, "method": "One abrupt interface between two stoichiometric slabs in vacuum, at 0 K, with the film strained to the substrate. Indices are on the axes of each space group's standard setting. Each crystal was relaxed beforehand in r²SCAN+rVV10 in VASP. The learned potential PET-MAD ranked its faces and endings, and with D3 chose the arrangement, and but for magnetic metals and some other magnets set the film's thinning and inner displacements and each slab's far face, which DFT holds as they are. r²SCAN+rVV10 in our DFT code (PAW, 480 eV, dipole correction) relaxed up to 6 Å on each side of the interface, and the same atoms of each slab alone, for up to three pairs of endings. The values are those of the pair with the highest work of separation less the cost of its two cuts, which is the potential's less what the bare slabs gain in DFT. Band edges are those of the unstrained bulk crystals in HSE06, plus any spin–orbit shift from r²SCAN in VASP, lined up by the atoms' potentials in each slab's middle, and followed to the interface along any field there.", "check_against_measurements": {"summary": "The valence offsets were compared with published measurements on 103 pairs, whatever face was measured, and the conduction offsets on 40, many of them derived from measured gaps. They were 0.91 and 0.93 eV off (root mean square). Half of the valence offsets were within 0.38 eV, but 19 missed by over 1 eV, and the worst by 3.9 eV. Sorted afterwards, those with a face that is said to be made neutral by a partly filled plane, or with a warning of a field, did no better than predicting no change, and those with a gap of over 6 eV were about 1.2 eV off. The work and the dipole are unchecked. About a fifth of the library was added after this comparison: most of its magnets, ordered alloys and semimetals, every crystal of over 24 atoms, and those with Pr, Nd or a noble gas.", "properties": {"valence offset": {"bar": "missed, with a mean error in a change of 0.92 eV, against a bar of 0.35 and 1.76 for predicting no change", "least_change_taken_as_resolved": "0.95 eV"}, "conduction offset": {"bar": "missed, with a mean error in a change of 0.70 eV, against a bar of 0.35 and 1.42 for predicting no change", "least_change_taken_as_resolved": "0.95 eV"}}}, "warnings": ["Nothing tests how far the two crystals would react in time, or whether this interface could be grown. Other faces, endings or oxygen contents can give very different values."], "caution": "Some of these results are doubtful; see the notes after them.", "substrate": {"formula": "TiO2", "space_group": "I4_1/amd", "lattice_lengths_A": [3.785, 3.785, 9.516], "face": "(112)", "cells_in_the_ending": 1, "outer_planes_before_relaxing": "O₂, Ti₂ at 1.0 Å, O₂ at 1.9 Å, O₂ at 2.3 Å", "on_the_relaxed_bare_face": "each element's outermost atom lies at a depth of 0.0 Å for O and 1.0 Å for Ti", "hse06_gap_eV": 3.59, "r2scan_rvv10_gap_without_spin_orbit_coupling_eV": 2.48, "spin_orbit_coupling_included": false, "bare_ionisation_energy_eV": 8.77, "bare_electron_affinity_eV": 5.17}, "film": {"formula": "KMgH3", "space_group": "Pm-3m", "lattice_lengths_A": [3.974, 3.974, 3.974], "face": "(100)", "cells_in_the_ending": 2, "outer_planes_before_relaxing": "KH, Mg₂H₄ at 2.0 Å", "on_the_relaxed_bare_face": "each element's outermost atom lies at a depth of 0.0 Å for H, 0.0 Å for K and 1.9 Å for Mg", "note": "The lattice lengths are the unstrained crystal's, and the bare levels the strained film's.", "hse06_gap_eV": 3.62, "r2scan_rvv10_gap_without_spin_orbit_coupling_eV": 3.22, "spin_orbit_coupling_included": false, "bare_ionisation_energy_eV": 4.13, "bare_electron_affinity_eV": 0.51}, "fit": "2 cells of KMgH₃(100) on 1 of TiO₂(112), with [01-1] along [1-10], in 29.2 Å² and 98 atoms; the film is strained by −2.9% and −4.7% in the plane and +1.9% along its normal", "values": {"valence_offset_eV": 2.81, "conduction_offset_eV": 2.83, "work_of_separation_J_per_m2": 0.99, "shortest_distance_across_A": 1.81, "interface_dipole_eV": -1.83, "alignment": "staggered (type II), with the lower conduction edge in TiO₂ and the higher valence edge in KMgH₃"}, "standard_errors": {"valence_offset_eV": 0.2, "conduction_offset_eV": 0.2, "interface_dipole_eV": 0.2}, "definitions": {"valence_offset_eV": "The film's valence edge less the substrate's.", "conduction_offset_eV": "The film's conduction edge less the substrate's.", "work_of_separation_J_per_m2": "The energy to part the interface into two relaxed slabs, with the film still strained.", "shortest_distance_across_A": "The shortest distance between an atom of the substrate and one of the film.", "interface_dipole_eV": "How far joining raises the film's levels against the substrate's, from where a common vacuum level puts them.", "standard_errors": "Rough allowances for tied endings, a field in a slab, charge in r²SCAN's bands or a semimetal's gap on the k-mesh. They aren't statistical, and leave out the method's own error."}, "search": ["the learned potential PET-MAD, with D3's dispersion, relaxed 32 placings, and has a work of separation of 1.09 J/m² for this one", "TiO₂ ends, before relaxing and in one cell of its face, in O₂, Ti₂ at 1.0 Å, O₂ at 1.9 Å, O₂ at 2.3 Å", "KMgH₃(100) is made neutral by a partly filled outer plane, and ends, before relaxing and in 2 cells of its face, in KH, Mg₂H₄ at 2.0 Å"], "other_endings": [], "bonding": "shortest distance across 1.81 Å (H–Ti, the film's atom first); contacts within 1.17 times their covalent radii and 0.7 Å of both atoms' shortest: H–Ti 3.4 per nm² at 1.81 Å, Mg–O 3.4 per nm² at 2.26 Å, K–O 13.7 per nm² at 2.58–3.07 Å, K–Ti 3.4 per nm² at 3.01 Å", "structure": {"cell_A": [[5.353, 0.0, 0.0], [0.0, 5.459, 0.0], [0.0, 0.0, 53.76]], "symbols": "O O Ti Ti O O O O Ti Ti O O O O Ti Ti O O O O Ti Ti O O O O Ti Ti O O O O Ti Ti O O O O Ti Ti O O O O Ti Ti O O K H Mg H H Mg H H K H K H Mg H H Mg H H K H K H Mg H H Mg H H K H K H Mg H H Mg H H K H K H Mg H H Mg H H K H", "substrate_atoms": 48, "positions_from_the_learned_potential_A": [[4.09, 4.95, 7.45], [5.28, 2.22, 7.45], [4.23, 1.0, 8.43], [5.14, 3.73, 8.43], [0.07, 0.15, 9.43], [3.95, 2.88, 9.43], [1.33, 3.52, 9.69], [2.68, 0.79, 9.69], [1.42, 5.18, 10.71], [2.59, 2.45, 10.72], [2.69, 4.19, 11.68], [1.33, 1.46, 11.68], [3.99, 2.12, 12.07], [0.02, 4.85, 12.07], [4.01, 3.83, 13.03], [5.35, 1.1, 13.03], [5.35, 2.83, 14.0], [4.01, 0.1, 14.0], [1.34, 0.79, 14.39], [2.68, 3.52, 14.39], [1.34, 2.52, 15.36], [2.68, 5.25, 15.36], [2.68, 1.52, 16.33], [1.34, 4.25, 16.33], [4.01, 4.94, 16.72], [5.35, 2.21, 16.72], [4.01, 1.21, 17.69], [5.35, 3.94, 17.69], [5.35, 0.21, 18.67], [4.01, 2.94, 18.67], [1.34, 3.62, 19.05], [2.68, 0.9, 19.05], [1.34, 5.35, 20.03], [2.68, 2.62, 20.03], [2.64, 4.34, 21.08], [1.28, 1.61, 20.95], [3.97, 2.29, 21.41], [5.34, 4.97, 21.38], [4.03, 4.08, 22.35], [5.26, 1.25, 22.34], [5.3, 2.93, 23.38], [4.05, 0.26, 23.39], [1.45, 0.92, 23.52], [2.84, 3.62, 23.86], [1.46, 2.67, 24.44], [2.29, 5.35, 24.87], [1.91, 1.55, 25.89], [1.08, 4.23, 25.5], [1.68, 4.75, 46.28], [1.67, 2.01, 46.31], [1.68, 2.02, 44.41], [0.34, 0.59, 44.22], [3.01, 0.59, 44.23], [4.35, 4.75, 44.01], [3.0, 3.45, 44.22], [0.34, 3.45, 44.23], [1.68, 4.75, 42.2], [1.67, 2.02, 42.2], [4.35, 2.02, 42.23], [4.35, 4.75, 42.13], [1.68, 2.02, 40.17], [0.34, 0.66, 40.17], [3.02, 0.66, 40.17], [4.35, 4.75, 40.17], [3.02, 3.39, 40.17], [0.34, 3.39, 40.17], [1.68, 4.75, 38.15], [1.68, 2.02, 38.15], [4.35, 2.02, 38.15], [4.35, 4.75, 38.15], [1.68, 2.02, 36.12], [0.34, 0.66, 36.12], [3.02, 0.66, 36.12], [4.35, 4.75, 36.12], [3.02, 3.39, 36.12], [0.34, 3.39, 36.12], [1.68, 4.75, 34.1], [1.68, 2.02, 34.1], [4.35, 2.02, 34.1], [4.35, 4.75, 34.1], [1.68, 2.02, 32.07], [0.34, 0.66, 32.07], [3.02, 0.66, 32.07], [4.35, 4.75, 32.07], [3.02, 3.39, 32.07], [0.34, 3.39, 32.07], [1.67, 4.74, 30.01], [1.67, 2.03, 30.09], [4.36, 2.03, 30.06], [4.36, 4.74, 30.09], [1.71, 1.97, 28.0], [0.29, 0.69, 28.09], [3.05, 0.7, 28.27], [4.32, 4.79, 28.07], [3.04, 3.36, 28.07], [0.3, 3.35, 28.09], [4.4, 2.2, 26.16], [3.72, 5.12, 25.99]], "relaxed_positions_A": [[4.09, 4.95, 7.45], [5.28, 2.22, 7.45], [4.23, 1.0, 8.43], [5.14, 3.73, 8.43], [0.07, 0.15, 9.43], [3.95, 2.88, 9.43], [1.33, 3.52, 9.69], [2.68, 0.79, 9.69], [1.42, 5.18, 10.71], [2.59, 2.45, 10.72], [2.69, 4.19, 11.68], [1.33, 1.46, 11.68], [3.99, 2.12, 12.07], [0.02, 4.85, 12.07], [4.01, 3.83, 13.03], [5.35, 1.1, 13.03], [5.35, 2.83, 14.0], [4.01, 0.1, 14.0], [1.34, 0.79, 14.39], [2.68, 3.52, 14.39], [1.34, 2.52, 15.36], [2.68, 5.25, 15.36], [2.68, 1.52, 16.33], [1.34, 4.25, 16.33], [4.01, 4.94, 16.72], [5.35, 2.21, 16.72], [4.01, 1.21, 17.69], [5.35, 3.94, 17.69], [5.35, 0.21, 18.67], [4.01, 2.94, 18.67], [1.34, 3.62, 19.05], [2.68, 0.9, 19.05], [1.34, 5.35, 20.03], [2.68, 2.62, 20.03], [2.64, 4.35, 21.06], [1.27, 1.62, 20.93], [3.98, 2.3, 21.39], [5.34, 4.98, 21.37], [4.03, 4.09, 22.35], [5.27, 1.27, 22.34], [5.28, 2.94, 23.37], [4.03, 0.27, 23.37], [1.44, 0.96, 23.5], [2.83, 3.64, 23.84], [1.45, 2.7, 24.47], [2.3, 5.38, 24.85], [1.93, 1.57, 25.86], [1.07, 4.26, 25.48], [1.69, 4.74, 46.37], [1.68, 2.01, 46.4], [1.69, 2.01, 44.5], [0.36, 0.58, 44.31], [3.02, 0.58, 44.32], [4.36, 4.74, 44.09], [3.01, 3.44, 44.31], [0.35, 3.44, 44.32], [1.69, 4.75, 42.29], [1.69, 2.02, 42.29], [4.36, 2.01, 42.32], [4.36, 4.74, 42.21], [1.69, 2.02, 40.26], [0.35, 0.65, 40.26], [3.03, 0.65, 40.26], [4.37, 4.74, 40.26], [3.03, 3.38, 40.26], [0.35, 3.38, 40.26], [1.69, 4.74, 38.23], [1.69, 2.02, 38.23], [4.37, 2.02, 38.23], [4.37, 4.74, 38.23], [1.69, 2.02, 36.21], [0.35, 0.65, 36.21], [3.03, 0.65, 36.21], [4.37, 4.74, 36.21], [3.03, 3.38, 36.21], [0.35, 3.38, 36.21], [1.69, 4.74, 34.18], [1.69, 2.02, 34.18], [4.37, 2.02, 34.18], [4.37, 4.74, 34.18], [1.69, 2.02, 32.16], [0.35, 0.65, 32.16], [3.03, 0.65, 32.16], [4.37, 4.74, 32.16], [3.03, 3.38, 32.16], [0.35, 3.38, 32.16], [1.68, 4.73, 30.1], [1.68, 2.02, 30.12], [4.37, 2.02, 30.14], [4.38, 4.74, 30.14], [1.72, 1.97, 28.07], [0.31, 0.67, 28.06], [3.08, 0.7, 28.26], [4.35, 4.78, 28.16], [3.05, 3.37, 28.05], [0.32, 3.35, 28.08], [4.41, 2.17, 26.21], [3.71, 5.13, 25.95]], "largest_force_eV_per_A": 0.014}, "notes_on_the_results": {"known_limit": "Our DFT code often warns that a k-mesh, which is shifted off Γ, lacks the crystal's symmetry. For 107 bulk crystals with that warning, the HSE06 gaps were within 0.1 eV of VASP's. Its effect on the slabs is untested. ", "warnings": ["KMgH₃'s bare levels, and so the dipole, are those of its partly filled plane, and may be far from a real surface's. So may the line-up, where the crystals hardly bond.", "In r²SCAN's narrower gaps the two crystals' bands overlap, so charge that passes between them may make the offsets too small."]}, "run_times": ["structure search with the learned potential PET-MAD and D3 (98 atoms): 220 s on 16 vCPUs (AMD EPYC).", "r²SCAN+rVV10 potentials and edges of a bulk crystal in our DFT code, 2 runs (5 to 6 atoms): 7 s each on 16 vCPUs (AMD EPYC, Intel Xeon).", "HSE06 band edges of a bulk crystal in our DFT code, 2 runs (5 to 6 atoms): 4 to 8 s each on 16 vCPUs (AMD EPYC, Intel Xeon).", "r²SCAN+rVV10 relaxation of a slab in our DFT code, 3 runs (48 to 98 atoms): 35 to 163 s each on 16 vCPUs (AMD EPYC).", "r²SCAN+rVV10 single point of a slab in our DFT code, 3 runs (48 to 98 atoms): 18 to 44 s each on 16 vCPUs (AMD EPYC)."]}